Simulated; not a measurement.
{"material": "P2₁/m HfSe₃(001) on Pn-3m SiC₂N₄(110)", "family": "junctions of semiconductors and insulators", "design": {"substrate": "SiC2N4", "film": "HfSe3", "fit": 1}, "method": "One abrupt interface between two stoichiometric slabs in vacuum, at 0 K, with the film strained to the substrate. Indices are on the axes of each space group's standard setting. Each crystal was relaxed beforehand in r²SCAN+rVV10 in VASP. The learned potential PET-MAD ranked its faces and endings, and with D3 chose the arrangement, and but for magnetic metals and some other magnets set the film's thinning and inner displacements and each slab's far face, which DFT holds as they are. r²SCAN+rVV10 in our DFT code (PAW, 480 eV, dipole correction) relaxed up to 6 Å on each side of the interface, and the same atoms of each slab alone, for up to three pairs of endings. The values are those of the pair with the highest work of separation less the cost of its two cuts, which is the potential's less what the bare slabs gain in DFT. Band edges are those of the unstrained bulk crystals in HSE06, plus any spin–orbit shift from r²SCAN in VASP, lined up by the atoms' potentials in each slab's middle, and followed to the interface along any field there.", "check_against_measurements": {"summary": "The valence offsets were compared with published measurements on 103 pairs, whatever face was measured, and the conduction offsets on 40, many of them derived from measured gaps. They were 0.91 and 0.93 eV off (root mean square). Half of the valence offsets were within 0.38 eV, but 19 missed by over 1 eV, and the worst by 3.9 eV. Sorted afterwards, those with a face that is said to be made neutral by a partly filled plane, or with a warning of a field, did no better than predicting no change, and those with a gap of over 6 eV were about 1.2 eV off. The work and the dipole are unchecked. About a fifth of the library was added after this comparison: most of its magnets, ordered alloys and semimetals, every crystal of over 24 atoms, and those with Pr, Nd or a noble gas.", "properties": {"valence offset": {"bar": "missed, with a mean error in a change of 0.92 eV, against a bar of 0.35 and 1.76 for predicting no change", "least_change_taken_as_resolved": "0.95 eV"}, "conduction offset": {"bar": "missed, with a mean error in a change of 0.70 eV, against a bar of 0.35 and 1.42 for predicting no change", "least_change_taken_as_resolved": "0.95 eV"}}}, "warnings": ["Nothing tests how far the two crystals would react in time, or whether this interface could be grown. Other faces, endings or oxygen contents can give very different values."], "caution": "Some of these results are doubtful; see the notes after them.", "substrate": {"formula": "SiC2N4", "space_group": "Pn-3m", "lattice_lengths_A": [6.639, 6.639, 6.639], "face": "(110)", "cells_in_the_ending": 1, "outer_planes_before_relaxing": "N, C at 1.0 Å, N at 2.0 Å (the cut goes through a plane of N₂, and leaves it partly filled, with N)", "on_the_relaxed_bare_face": "each element's outermost atom lies at a depth of 0.0 Å for N, 0.0 Å for C and 0.7 Å for Si", "hse06_gap_eV": 5.56, "r2scan_rvv10_gap_without_spin_orbit_coupling_eV": 4.79, "spin_orbit_coupling_included": false, "bare_ionisation_energy_eV": 7.16, "bare_electron_affinity_eV": 1.6}, "film": {"formula": "HfSe3", "space_group": "P2_1/m", "lattice_lengths_A": [5.377, 3.723, 9.495], "face": "(001)", "cells_in_the_ending": 1, "outer_planes_before_relaxing": "Se₂, Hf at 1.6 Å, Se at 2.6 Å", "on_the_relaxed_bare_face": "each element's outermost atom lies at a depth of 0.0 Å for Se and 1.6 Å for Hf", "note": "The lattice lengths are the unstrained crystal's, and the bare levels the strained film's.", "hse06_gap_eV": 0.83, "r2scan_rvv10_gap_without_spin_orbit_coupling_eV": 0.45, "spin_orbit_coupling_included": true, "bare_ionisation_energy_eV": 5.67, "bare_electron_affinity_eV": 4.84}, "fit": "3 cells of HfSe₃(001) on 1 of SiC₂N₄(110), with [1-10] along [001], in 62.3 Å² and 128 atoms; the film is strained by +3.0% and +0.8% in the plane and −0.6% along its normal", "values": {"valence_offset_eV": 1.92, "conduction_offset_eV": -2.81, "work_of_separation_J_per_m2": 0.05, "shortest_distance_across_A": 2.12, "interface_dipole_eV": 0.43, "alignment": "straddling (type I), with the lower conduction edge in HfSe₃ and the higher valence edge in HfSe₃"}, "standard_errors": {"valence_offset_eV": 0.1, "conduction_offset_eV": 0.1, "interface_dipole_eV": 0.1}, "definitions": {"valence_offset_eV": "The film's valence edge less the substrate's.", "conduction_offset_eV": "The film's conduction edge less the substrate's.", "work_of_separation_J_per_m2": "The energy to part the interface into two relaxed slabs, with the film still strained.", "shortest_distance_across_A": "The shortest distance between an atom of the substrate and one of the film.", "interface_dipole_eV": "How far joining raises the film's levels against the substrate's, from where a common vacuum level puts them.", "standard_errors": "Rough allowances for tied endings, a field in a slab, charge in r²SCAN's bands or a semimetal's gap on the k-mesh. They aren't statistical, and leave out the method's own error."}, "search": ["the learned potential PET-MAD, with D3's dispersion, relaxed 32 placings, and has a work of separation of 0.12 J/m² for this one", "SiC₂N₄ ends, before relaxing and in one cell of its face, in N, C at 1.0 Å, N at 2.0 Å (the cut goes through a plane of N₂, and leaves it partly filled, with N)", "HfSe₃ ends, before relaxing and in one cell of its face, in Se₂, Hf at 1.6 Å, Se at 2.6 Å"], "other_endings": [], "bonding": "shortest distance across 2.12 Å (Hf–N, the film's atom first); contacts within 1.17 times their covalent radii and 0.7 Å of both atoms' shortest: Hf–N 1.6 per nm² at 2.12 Å, Se–Si 1.6 per nm² at 2.33 Å", "structure": {"cell_A": [[6.639, 0.0, 0.0], [0.0, 9.39, 0.0], [0.0, 0.0, 60.48]], "symbols": "N C N Si Si C C N N N N N N C C N N Si Si C C N N N N N N C C N N Si Si C C N N N N N N C C N N Si Si C C N N N N N C N Se Se Hf Se Se Hf Se Se Se Se Hf Se Se Hf Se Se Se Se Hf Se Se Hf Se Se Se Se Hf Se Se Hf Se Se Se Se Hf Se Se Hf Se Se Se Se Hf Se Se Hf Se Se Se Se Hf Se Se Hf Se Se Se Se Hf Se Se Hf Se Se Se Se Hf Se Se Hf Se Se", "substrate_atoms": 56, "positions_from_the_learned_potential_A": [[1.83, 4.97, 7.83], [1.46, 5.06, 8.94], [1.13, 5.14, 10.17], [6.59, 5.15, 11.27], [3.69, 0.44, 11.8], [4.73, 7.36, 11.4], [5.07, 2.67, 11.16], [3.88, 8.24, 11.65], [5.46, 6.46, 11.19], [4.66, 1.5, 11.05], [5.55, 3.74, 11.24], [2.43, 1.0, 12.7], [0.52, 5.23, 12.86], [1.7, 0.45, 13.53], [1.46, 4.98, 13.59], [0.97, 0.0, 14.33], [2.35, 4.69, 14.33], [0.0, 0.0, 15.7], [3.32, 4.69, 15.7], [4.98, 2.35, 15.7], [4.98, 7.04, 15.7], [4.29, 3.33, 15.7], [5.67, 1.37, 15.7], [4.29, 6.06, 15.7], [5.67, 8.02, 15.7], [2.35, 4.69, 17.07], [0.97, 0.0, 17.07], [1.66, 4.69, 18.05], [1.66, 0.0, 18.05], [0.97, 4.69, 19.03], [2.35, 0.0, 19.03], [0.0, 4.69, 20.39], [3.32, 0.0, 20.39], [4.98, 7.04, 20.39], [4.98, 2.35, 20.39], [4.29, 8.02, 20.39], [5.67, 6.06, 20.39], [4.29, 1.37, 20.39], [5.67, 3.33, 20.39], [2.33, 0.01, 21.77], [0.98, 4.7, 21.78], [1.33, 8.94, 22.27], [1.43, 4.28, 22.8], [0.33, 8.48, 22.77], [1.86, 3.84, 23.84], [6.33, 8.73, 24.32], [3.23, 4.02, 24.81], [4.87, 1.8, 24.38], [4.62, 6.47, 24.73], [4.49, 2.96, 24.44], [5.28, 0.68, 24.29], [3.77, 5.61, 24.74], [5.43, 7.36, 24.74], [1.0, 9.03, 25.35], [1.27, 0.03, 26.48], [1.57, 0.37, 27.6], [1.64, 4.51, 52.64], [5.76, 6.27, 52.65], [5.91, 8.51, 51.06], [1.49, 6.94, 50.08], [4.81, 6.95, 49.12], [0.38, 5.38, 48.15], [0.49, 7.56, 46.55], [2.49, 6.34, 46.54], [4.83, 6.85, 43.3], [0.18, 5.62, 43.3], [0.29, 7.79, 41.7], [2.51, 6.23, 40.73], [5.83, 6.23, 39.76], [1.4, 4.66, 38.79], [1.51, 6.85, 37.2], [5.71, 8.75, 37.18], [5.84, 6.13, 33.95], [1.2, 4.9, 33.94], [1.31, 7.07, 32.34], [5.76, 8.71, 31.4], [0.23, 5.49, 30.45], [4.49, 7.13, 29.64], [2.6, 6.28, 27.87], [6.47, 7.62, 28.12], [3.85, 7.64, 52.64], [1.33, 0.01, 52.65], [1.49, 2.25, 51.06], [3.71, 0.68, 50.08], [0.38, 0.69, 49.12], [2.6, 8.51, 48.15], [2.71, 1.3, 46.55], [4.7, 0.08, 46.54], [0.41, 0.59, 43.3], [2.39, 8.75, 43.3], [2.51, 1.53, 41.7], [4.72, 9.36, 40.73], [1.4, 9.36, 39.76], [3.61, 7.79, 38.79], [3.72, 0.59, 37.2], [1.29, 2.49, 37.18], [1.42, 9.26, 33.95], [3.41, 8.03, 33.94], [3.52, 0.81, 32.34], [1.33, 2.36, 31.25], [2.39, 8.65, 30.44], [0.3, 0.69, 29.25], [4.83, 9.28, 27.8], [2.63, 2.81, 26.76], [6.06, 1.38, 52.64], [3.55, 3.14, 52.65], [3.7, 5.38, 51.06], [5.92, 3.81, 50.08], [2.6, 3.82, 49.12], [4.81, 2.25, 48.15], [4.92, 4.43, 46.55], [0.27, 3.21, 46.54], [2.62, 3.72, 43.3], [4.61, 2.49, 43.3], [4.72, 4.66, 41.7], [0.29, 3.1, 40.73], [3.61, 3.1, 39.76], [5.82, 1.53, 38.79], [5.93, 3.72, 37.2], [3.5, 5.62, 37.18], [3.63, 3.0, 33.95], [5.62, 1.77, 33.94], [5.73, 3.94, 32.34], [3.48, 5.46, 31.45], [4.63, 2.39, 30.3], [2.49, 4.02, 29.36], [0.49, 3.19, 27.74], [4.6, 5.02, 28.05]], "relaxed_positions_A": [[1.83, 4.97, 7.83], [1.46, 5.06, 8.94], [1.13, 5.14, 10.17], [6.59, 5.15, 11.27], [3.69, 0.44, 11.8], [4.73, 7.36, 11.4], [5.07, 2.67, 11.16], [3.88, 8.24, 11.65], [5.46, 6.46, 11.19], [4.66, 1.5, 11.05], [5.55, 3.74, 11.24], [2.43, 1.0, 12.7], [0.52, 5.23, 12.86], [1.7, 0.45, 13.53], [1.46, 4.98, 13.59], [0.97, 0.0, 14.33], [2.35, 4.69, 14.33], [0.0, 0.0, 15.7], [3.32, 4.69, 15.7], [4.98, 2.35, 15.7], [4.98, 7.04, 15.7], [4.29, 3.33, 15.7], [5.67, 1.37, 15.7], [4.29, 6.06, 15.7], [5.67, 8.02, 15.7], [2.35, 4.69, 17.07], [0.97, 0.0, 17.07], [1.66, 4.69, 18.05], [1.66, 0.0, 18.05], [0.97, 4.69, 19.03], [2.35, 0.0, 19.03], [0.0, 4.69, 20.39], [3.32, 0.0, 20.39], [4.98, 7.04, 20.39], [4.98, 2.35, 20.39], [4.29, 8.02, 20.39], [5.67, 6.06, 20.39], [4.29, 1.37, 20.39], [5.67, 3.33, 20.39], [2.33, 0.03, 21.75], [0.98, 4.72, 21.76], [1.34, 8.95, 22.27], [1.43, 4.34, 22.81], [0.35, 8.5, 22.79], [1.85, 3.98, 23.87], [6.34, 8.74, 24.36], [3.23, 3.98, 24.85], [4.84, 1.78, 24.3], [4.67, 6.44, 24.79], [4.44, 2.92, 24.29], [5.25, 0.65, 24.25], [3.87, 5.54, 24.85], [5.45, 7.35, 24.75], [0.99, 9.05, 25.38], [1.26, 0.02, 26.52], [1.54, 0.37, 27.64], [1.61, 4.5, 52.67], [5.73, 6.26, 52.68], [5.88, 8.5, 51.09], [1.46, 6.93, 50.11], [4.78, 6.94, 49.15], [0.35, 5.37, 48.17], [0.46, 7.55, 46.58], [2.46, 6.33, 46.56], [4.8, 6.84, 43.33], [0.15, 5.61, 43.33], [0.26, 7.78, 41.72], [2.48, 6.22, 40.75], [5.8, 6.22, 39.79], [1.37, 4.66, 38.82], [1.48, 6.84, 37.22], [5.68, 8.74, 37.21], [5.82, 6.12, 33.97], [1.17, 4.89, 33.97], [1.28, 7.07, 32.37], [5.73, 8.7, 31.43], [0.19, 5.49, 30.48], [4.48, 7.11, 29.67], [2.59, 6.27, 27.89], [6.44, 7.59, 28.1], [3.82, 7.63, 52.67], [1.31, 0.0, 52.68], [1.46, 2.24, 51.09], [3.68, 0.68, 50.11], [0.36, 0.68, 49.15], [2.57, 8.5, 48.17], [2.68, 1.29, 46.58], [4.67, 0.07, 46.56], [0.38, 0.58, 43.33], [2.37, 8.74, 43.33], [2.48, 1.52, 41.72], [4.69, 9.35, 40.75], [1.37, 9.35, 39.79], [3.58, 7.78, 38.82], [3.69, 0.58, 37.22], [1.26, 2.48, 37.21], [1.39, 9.25, 33.97], [3.38, 8.02, 33.97], [3.49, 0.81, 32.37], [1.3, 2.34, 31.28], [2.36, 8.64, 30.46], [0.26, 0.67, 29.3], [4.81, 9.28, 27.82], [2.65, 2.71, 26.71], [6.03, 1.37, 52.67], [3.52, 3.13, 52.68], [3.67, 5.37, 51.09], [5.89, 3.8, 50.11], [2.57, 3.81, 49.15], [4.78, 2.24, 48.17], [4.89, 4.42, 46.58], [0.24, 3.2, 46.56], [2.59, 3.71, 43.33], [4.58, 2.48, 43.33], [4.69, 4.65, 41.72], [0.27, 3.09, 40.75], [3.58, 3.09, 39.79], [5.79, 1.53, 38.82], [5.9, 3.71, 37.22], [3.47, 5.61, 37.21], [3.6, 2.99, 33.97], [5.59, 1.76, 33.97], [5.7, 3.94, 32.37], [3.45, 5.46, 31.49], [4.6, 2.37, 30.33], [2.45, 4.03, 29.44], [0.54, 3.21, 27.74], [4.55, 4.97, 28.11]], "largest_force_eV_per_A": 0.031}, "notes_on_the_results": {"warnings": ["The slab of SiC₂N₄ carries a field, by which its levels are put 0.63 eV higher at the interface than in its middle. The values are less sure for that.", "Alone, the slab of SiC₂N₄ has states deep in its gap, as a face that isn't fully reconstructed does. Its bare levels, the dipole and the work may therefore be far from a real surface's, and so may the line-up where the crystals hardly bond.", "The joined cell has rearranged, moving an atom of N in SiC₂N₄ by 1.4 Å and an atom of Se in HfSe₃ by 1.5 Å, and another search could end elsewhere.", "Alone, the slab of SiC₂N₄ has rearranged, moving an atom of N by 3.4 Å. Its bare levels are that slab's, and the work is measured against it."]}, "run_times": ["structure search with the learned potential PET-MAD and D3 (128 atoms): 569 s on 16 vCPUs (AMD EPYC).", "r²SCAN+rVV10 potentials and edges of a bulk crystal in our DFT code, 2 runs (8 to 14 atoms): 5 to 6 s each on 16 vCPUs (AMD EPYC).", "HSE06 band edges of a bulk crystal in our DFT code, 2 runs (8 to 14 atoms): 7 to 15 s each on 16 vCPUs (AMD EPYC).", "r²SCAN+rVV10 relaxation of a slab in our DFT code, 3 runs (56 to 128 atoms): 89 to 975 s each on 16 vCPUs (AMD EPYC, Intel Xeon).", "r²SCAN+rVV10 single point of a slab in our DFT code, 3 runs (56 to 128 atoms): 18 to 264 s each on 16 vCPUs (AMD EPYC, Intel Xeon)."]}